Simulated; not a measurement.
{"series": "Adsorption of oxidants on chlorinated monoclinic HfO₂(-111), with 2.3 terminal Cl and 6.9 bridging Cl per nm²", "what_changes": "the oxidant", "about": "These values are gathered from the members' own records, and the series may have further members that aren't given here. A pair of members is compared in the methods that have both. The methods disagree on it if two put it in opposite orders, each by more than any stated margin, and it's otherwise too close to tell if one is within that margin. Signs are counted likewise. A percentage is null where the mean size is within the margin. Agreement between methods doesn't show that they're right.", "quantities": [{"quantity": "adsorption energy, in eV", "methods_and_checks": ["Plane-wave PAW DFT, with one adsorbate in a periodic slab's cell. A learned potential proposed the poses, r²SCAN+rVV10 relaxed the best, and the other functionals took its lowest structure, which they relaxed again on metals and left as it was elsewhere, so another form may be lower in them. Each value is for the lowest structure found in which the adsorbate stays whole, counted from the clean slab and the free adsorbate, and is negative for binding. A member that reacted in every start, or in effect in its lowest structure, is missing. Reactions weren't searched for and no barrier was calculated, so a member with no remark on a lower product may be only metastable too. Members can also differ in their cell, as each one's coverage shows, and unlike surfaces in their slab's thickness and in how fully they're ended."], "members": [{"member": "H2O", "note": "0.8 per nm²; O bonded to the surface's Hf at 2.54 Å, hydrogen-bonded; its class is unchecked against measurements", "r²SCAN+rVV10": -0.39, "rev-vdW-DF2": -0.3, "RPBE-D3": -0.15, "HSE06-D3": -0.33, "ωB97M-V": -0.38}, {"member": "H2O2", "note": "0.8 per nm²; hydrogen-bonded; its class is unchecked against measurements", "r²SCAN+rVV10": -0.45, "rev-vdW-DF2": -0.38, "RPBE-D3": -0.27, "HSE06-D3": -0.37, "ωB97M-V": -0.42}, {"member": "O2", "note": "0.8 per nm²; no bond to the surface; its class is unchecked against measurements", "r²SCAN+rVV10": -0.13, "rev-vdW-DF2": -0.1, "RPBE-D3": -0.1, "HSE06-D3": -0.11, "ωB97M-V": -0.13}, {"member": "O3", "note": "0.8 per nm²; no bond to the surface; the search also met a lower product of a reaction, at -0.48 eV in r²SCAN+rVV10; its class is unchecked against measurements", "r²SCAN+rVV10": -0.27, "rev-vdW-DF2": -0.21, "RPBE-D3": -0.14, "HSE06-D3": -0.18, "ωB97M-V": -0.22}, {"member": "N2O", "note": "0.8 per nm²; no bond to the surface; its class is unchecked against measurements", "r²SCAN+rVV10": -0.23, "rev-vdW-DF2": -0.19, "RPBE-D3": -0.19, "HSE06-D3": -0.24, "ωB97M-V": -0.26}, {"member": "CO2", "note": "0.8 per nm²; no bond to the surface; its class is unchecked against measurements", "r²SCAN+rVV10": -0.24, "rev-vdW-DF2": -0.19, "RPBE-D3": -0.2, "HSE06-D3": -0.24, "ωB97M-V": -0.25}], "agreement": {"margin": 0.05, "all methods": {"on_each_member's_sign": {"agree": 6, "disagree": 0}, "on_each_pair's_order": {"agree": 6, "disagree": 0, "too_close_to_tell": 9}}, "rev-vdW-DF2 against r²SCAN+rVV10": {"on_each_member's_sign": {"agree": 6, "disagree": 0}, "on_each_pair's_order": {"agree": 12, "disagree": 0, "too_close_to_tell": 3}, "mean_difference": 0.0567, "mean_absolute_difference_as_percent_of_the_mean_size": 19.9, "mean_absolute_difference_in_changes_between_members_as_percent_of_their_mean_size": 19.0}, "RPBE-D3 against r²SCAN+rVV10": {"on_each_member's_sign": {"agree": 6, "disagree": 0}, "on_each_pair's_order": {"agree": 7, "disagree": 0, "too_close_to_tell": 8}, "mean_difference": 0.11, "mean_absolute_difference_as_percent_of_the_mean_size": 38.6, "mean_absolute_difference_in_changes_between_members_as_percent_of_their_mean_size": 73.9}, "HSE06-D3 against r²SCAN+rVV10": {"on_each_member's_sign": {"agree": 6, "disagree": 0}, "on_each_pair's_order": {"agree": 11, "disagree": 0, "too_close_to_tell": 4}, "mean_difference": 0.04, "mean_absolute_difference_as_percent_of_the_mean_size": 15.2, "mean_absolute_difference_in_changes_between_members_as_percent_of_their_mean_size": 37.0}, "ωB97M-V against r²SCAN+rVV10": {"on_each_member's_sign": {"agree": 6, "disagree": 0}, "on_each_pair's_order": {"agree": 11, "disagree": 0, "too_close_to_tell": 4}, "mean_difference": 0.00833, "mean_absolute_difference_as_percent_of_the_mean_size": 7.6, "mean_absolute_difference_in_changes_between_members_as_percent_of_their_mean_size": 25.1}}}]}